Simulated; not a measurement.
{"formula": "ZrP2O7", "space_group": "P2_1/c", "property": "orbital make-up of the electronic states", "method": {"name": "r²SCAN, with Löwdin's projections of the states", "program": "our DFT code", "known_error": "In our tests on 61 crystals, our DFT code and VASP agreed within 0.05 eV on a centre and 1 point on a share nine times in ten, but another choice of orbitals often changes a share by 10 to 60% of itself, and typically moves a centre by 0.1 eV, or by 0.3 for an early metal's d and 0.7 for a metal's p."}, "notes": ["Our DFT code projects the states on free atoms' orbitals, made orthogonal by Löwdin's method, and our own script averages over energy, so counts and shares are approximate.", "A shell's centre is the mean energy of the middle 80% of its filled states, over all its element's atoms, and its marks are the means around their 10% and 90% points. Its count includes its share of the bonds, so a formally empty shell has one too.", "What a shell has below the lowest energy that is counted, as in the 2s bands of N, O and F, is left out, so its count can be short.", "Energies are from the valence-band top, and states are counted down to −12 eV. A shell may have gaps between its marks, so its centre is a mean and needn't be a level. Weight in a distant band can pull a mark far out, and the centre too.", "The shares of the highest filled and the lowest empty state are means over any states that are degenerate with them. Those within 0.3 eV can differ, since a flatter band nearby can outweigh that state.", "The rest of the states lies in shells that aren't named, such as most elements' outer s, or in no orbital, as between the atoms. Most metals' empty p shells aren't projected on, so their neighbours' counts and shares take in part of that weight.", "The remaining notes are on the crystal's structure and ground state.", "The gap in r²SCAN is typically 20 to 30% too narrow, by our tests."], "structure": {"cell": {"a": 5.395, "b": 12.937, "c": 10.161, "beta": 122.13}, "sites": [["Zr", "4e", 0.0988, 0.1486, 0.3401], ["P", "4e", 0.3179, 0.6891, 0.5688], ["P", "4e", 0.4273, 0.0268, 0.6947], ["O", "4e", 0.1191, 0.6757, 0.3952], ["O", "4e", 0.1762, 0.7467, 0.1359], ["O", "4e", 0.1801, 0.5252, 0.1986], ["O", "4e", 0.3203, 0.1144, 0.5779], ["O", "4e", 0.36, 0.5751, 0.6367], ["O", "4e", 0.3852, 0.0502, 0.3259], ["O", "4e", 0.3831, 0.2297, 0.8848]], "relaxed_in": "r²SCAN", "starting_structure": "a guess, made by putting other elements into another crystal's structure, and relaxing or resizing it with learned potentials"}, "values": {"filled_shells": {"Zr 4d": {"electrons_per_atom": 1.7, "centre_eV": -3.91, "lower_mark_eV": -7.1, "upper_mark_eV": -1.3}, "P 3p": {"electrons_per_atom": 1.0, "centre_eV": -5.21, "lower_mark_eV": -8.5, "upper_mark_eV": -2.3}, "O 2p": {"electrons_per_atom": 5.0, "centre_eV": -2.76, "lower_mark_eV": -6.5, "upper_mark_eV": -0.5}}, "shares_within_0.3_eV_of_the_valence_band_top_percent": {"O 2p": 98, "Zr 4d": 1, "the rest": 1}, "shares_within_0.3_eV_of_the_conduction_band_bottom_percent": {"Zr 4d": 79, "O 2p": 8, "P 3p": 8, "the rest": 6}, "shares_of_the_highest_filled_state_percent": {"O 2p": 99, "the rest": 1}, "shares_of_the_lowest_empty_state_percent": {"Zr 4d": 80, "P 3p": 10, "O 2p": 4, "the rest": 5}}, "ground_state": {"method": "r²SCAN", "program": "our DFT code", "energy_above_hull_meV_per_atom": 0, "magnetic_order": "none"}, "run_times": {"this_property": ["Our DFT code, r²SCAN single point with density of states (40 atoms, 45 k-points, 385-point k-mesh for the density of states): 92 s on 16 vCPUs (AMD EPYC)."]}}